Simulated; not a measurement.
{"series": "Thermal ALD from Cu(hfac)(cod) and Al(N(CH3)2)3 and then H2", "what_changes": "the film or its face", "about": "These values are gathered from the members' own records, and the series may have further members that aren't given here. A pair of members is compared in the methods that have both. The methods disagree on it if two put it in opposite orders, each by more than any stated margin, and it's otherwise too close to tell if one is within that margin. Signs are counted likewise. A percentage is null where the mean size is within the margin. Agreement between methods doesn't show that they're right.", "quantities": [{"quantity": "the lowest temperature at which one dose of the precursor by itself leaves a C atom a nm² in broken ligands, in K", "methods_and_checks": ["Our own mean-field simulations of thermal ALD on one face of the film, every 25 °C from 50 to 650 °C, with rate constants from plane-wave DFT: rev-vdW-DF2's structures and vibrations, and each functional's single points. Doses are 10 Pa of the precursor for 2 s and 100 Pa of each co-reactant for 10 s. optB88-vdW is close kin to rev-vdW-DF2, and RPBE has no dispersion, which can give a molecule a false barrier to landing. The model has only the film's own surface and buries free carbon only where a quantity says so, so it can miss the decomposition that ends a real window. It assumes that by-products never return, so that an uphill cycle can run, that a dose of Si or B limits itself, and that just one layer of a compound film can react in a cycle, and mixes freely. It also assumes that H and a co-reactant's own species don't crowd the precursor's, though in DFT's layers they do. Many windows rest on that, so a note gives rev-vdW-DF2's value with shared crowding where it differs. Each cycle has its own list of steps, whose choice can change a carbon-bearing precursor's growth hundreds of times, and decide whether there is any. A full layer can jam, since a step's products need their whole size in it, which can give a false lack of growth. Growth can be very sensitive to those sizes: making one residue 7% smaller cut one cycle's a hundredfold, and giving fragments that differ only in H their own sizes, in place of one, moved some onsets by over 200 K, in several functionals alike. Growth counts as the film's where it's near its composition, the precursor doesn't go on depositing with its residues, and no one foreign solid stays favoured, with over one atom a nm² of its foreign elements on the face, through all the doses (in unlimited growth, the precursor's) of the last cycle, or of most of the last ones where they swing. One usually is after some dose, so a real film may be impure. Growth doesn't count as self-limited where a longer dose of the precursor, or of a co-reactant with Al or Zn, was found to raise the deposit steeply, to several layers. All four functionals put every checked deposition from a halide, a carbonyl or RuO4 too far uphill, by about half of its enthalpy's mean size, so a lack of growth, or etching, may be false even where they agree. This model missed our pass mark against published processes (70% of each outcome right, and temperatures within 50 K, better than guessing their median and 75% in order). So did an earlier version, whose cases guided its changes. It ran at its own doses, on flat faces, and is fitted to no case, but wasn't built blind to any. Growth counted, self-limited or not, at any temperature that the paper tried, unless one foreign solid stayed favoured. The figures are rev-vdW-DF2's. Its new cases are too few for a pass. Of 6 processes that grew the metal, it grew it in 3, but all of those are just old cases with one more dose. In 6 that grew an oxide or a nitride, it grew no metal, but nothing else either. For 7 precursors, its temperatures of decomposition were a mean 219 K from the published ones (42% of the absolute temperature; +162 K with its sign), or 120 K (23%; +40 K) if their carbon can become graphite, against 85 K for guessing their median. Many of the published ones are only upper bounds, and one is disputed. On the old cases, which are no test of the changes, it grew the metal in 19 of the 24 that did (RPBE in 4, and rev-vdW-DF2 in 2 if every adsorbate crowds every other), and wrongly in 3 of the 11 that didn't. It was off by 78 K (16%; +58 K) in 18 lowest reported temperatures of growth, against 47 K for guessing, and by 267 K (50%; +255 K) in 8 of decomposition, or 126 K (24%; +37 K) with graphite, against 86 K. Temperatures outside 50 to 650 °C count as those ends, and without graphite 9 of the 15 precursors didn't decompose below 650 °C. Most of the processes that grew the metal burn the ligands of Ru, Rh or Ir, and none confirms the model's growth from a chloride, or of a silicide or an aluminide. The model also missed our pass mark on published processes for Co, Cu, Ni, Pt, W and four nitrides, with no silicide or aluminide among them. They were listed beforehand, but the model was then changed after runs on closely related cycles, and a few weren't calculated. In rev-vdW-DF2 it grew the metal in 13 of 15 that did (7 if every adsorbate crowds every other, and 4 in RPBE), though two of those were only a Cu precursor's own decomposition. The count stayed at 13 until more of nitrogen's steps were added, which made it 14, but that came after these results had been seen, so the gain is no test. It grew the metal in just 2 of 12 more that had been set aside as poorer tests. It grew a conducting nitride in 2 of 10 that did, and only from 450 °C. Of 28 that gave an oxide, another nitride or nothing, it wrongly grew the conductor in 11 (4 with that crowding), and nothing in 14. With O₂ or O₃ as the only co-reactant, all 12 processes of Co, Cu, Ni and W really gave oxides, but it gave the metal in 7. It was off by a mean 122 K (23% of the absolute temperature; +89 K with its sign) in 11 lowest reported temperatures of growth, most of all on the nitrides, against 79 K for guessing their median. In 11 temperatures of decomposition, many only bounds and none on Cu or Ni, it was off by 264 K (51%; +264 K), or 135 K (26%; +84 K) with graphite, against 66 K. Those figures count as 650 °C the 2 that didn't grow below that, and the 7 that didn't decompose (1 with graphite)."], "members": [{"member": "η₂-CuAl(001)", "note": "Perhaps lower in rev-vdW-DF2, r²SCAN+rVV10, optB88-vdW and RPBE. As the precursor lands, a ligand already lets go of much of its hold on the metal, so its binding includes that, and its first barriers aren't those of the whole molecule. Whether a search finds such a form is partly chance, and can make similar precursors' binding differ by over 2 eV. The precursor's carbon has no sink in the model's main runs, so any that stays shuts the face, and limits the growth by assumption. A lack of deposition by the precursor alone, or a window's upper end, is therefore no sign that it's stable. In the other limit, if its carbon can also become graphite with no barrier, which may be too easy, the precursor alone still stops up to 650 °C in rev-vdW-DF2. Other residues, or fragments that don't reach bare C, can still shut the face, so that is no sign of stability either. Near or below the simulated amounts of F* and O*, DFT's layers rebuild the face or react, so their saturation is unsure, and a real face may go on reacting.", "rev-vdW-DF2": 323.0, "r²SCAN+rVV10": 323.0, "optB88-vdW": 323.0, "RPBE": 323.0}, {"member": "θ-CuAl₂(001)", "note": "Perhaps lower in rev-vdW-DF2, r²SCAN+rVV10, optB88-vdW and RPBE. As the precursor lands, a ligand already lets go of much of its hold on the metal, so its binding includes that, and its first barriers aren't those of the whole molecule. Whether a search finds such a form is partly chance, and can make similar precursors' binding differ by over 2 eV. The precursor's carbon has no sink in the model's main runs, so any that stays shuts the face, and limits the growth by assumption. A lack of deposition by the precursor alone, or a window's upper end, is therefore no sign that it's stable. In the other limit, if its carbon can also become graphite with no barrier, which may be too easy, the precursor alone still stops up to 650 °C in rev-vdW-DF2. Other residues, or fragments that don't reach bare C, can still shut the face, so that is no sign of stability either. Near or below the simulated amounts of F*, DFT's layers rebuild the face or react, so their saturation is unsure, and a real face may go on reacting.", "rev-vdW-DF2": 323.0, "r²SCAN+rVV10": 323.0, "optB88-vdW": 323.0, "RPBE": 323.0}, {"member": "θ-CuAl₂(101)", "note": "Perhaps lower in rev-vdW-DF2, r²SCAN+rVV10, optB88-vdW and RPBE. As the precursor lands, a ligand already lets go of much of its hold on the metal, so its binding includes that, and its first barriers aren't those of the whole molecule. Whether a search finds such a form is partly chance, and can make similar precursors' binding differ by over 2 eV. The precursor's carbon has no sink in the model's main runs, so any that stays shuts the face, and limits the growth by assumption. A lack of deposition by the precursor alone, or a window's upper end, is therefore no sign that it's stable. In the other limit, if its carbon can also become graphite with no barrier, which may be too easy, the precursor alone still stops up to 650 °C in rev-vdW-DF2. Other residues, or fragments that don't reach bare C, can still shut the face, so that is no sign of stability either. Near or below the simulated amounts of F* and O*, DFT's layers rebuild the face or react, so their saturation is unsure, and a real face may go on reacting.", "rev-vdW-DF2": 323.0, "r²SCAN+rVV10": 323.0, "optB88-vdW": 323.0, "RPBE": 323.0}], "agreement": {"margin": 25.0, "all methods but RPBE": {"on_each_member's_sign": {"agree": 3, "disagree": 0}, "on_each_pair's_order": {"agree": 0, "disagree": 0, "too_close_to_tell": 3}}, "all methods": {"on_each_member's_sign": {"agree": 3, "disagree": 0}, "on_each_pair's_order": {"agree": 0, "disagree": 0, "too_close_to_tell": 3}}, "r²SCAN+rVV10 against rev-vdW-DF2": {"on_each_member's_sign": {"agree": 3, "disagree": 0}, "on_each_pair's_order": {"agree": 0, "disagree": 0, "too_close_to_tell": 3}, "mean_difference": 0.0, "mean_absolute_difference_as_percent_of_the_mean_size": 0.0, "mean_absolute_difference_in_changes_between_members_as_percent_of_their_mean_size": null}, "optB88-vdW against rev-vdW-DF2": {"on_each_member's_sign": {"agree": 3, "disagree": 0}, "on_each_pair's_order": {"agree": 0, "disagree": 0, "too_close_to_tell": 3}, "mean_difference": 0.0, "mean_absolute_difference_as_percent_of_the_mean_size": 0.0, "mean_absolute_difference_in_changes_between_members_as_percent_of_their_mean_size": null}, "RPBE against rev-vdW-DF2": {"on_each_member's_sign": {"agree": 3, "disagree": 0}, "on_each_pair's_order": {"agree": 0, "disagree": 0, "too_close_to_tell": 3}, "mean_difference": 0.0, "mean_absolute_difference_as_percent_of_the_mean_size": 0.0, "mean_absolute_difference_in_changes_between_members_as_percent_of_their_mean_size": null}}}, {"quantity": "the width of the film's window of self-limited growth up to 400 °C, in K (25 for each temperature in it)", "methods_and_checks": ["Our own mean-field simulations of thermal ALD on one face of the film, every 25 °C from 50 to 650 °C, with rate constants from plane-wave DFT: rev-vdW-DF2's structures and vibrations, and each functional's single points. Doses are 10 Pa of the precursor for 2 s and 100 Pa of each co-reactant for 10 s. optB88-vdW is close kin to rev-vdW-DF2, and RPBE has no dispersion, which can give a molecule a false barrier to landing. The model has only the film's own surface and buries free carbon only where a quantity says so, so it can miss the decomposition that ends a real window. It assumes that by-products never return, so that an uphill cycle can run, that a dose of Si or B limits itself, and that just one layer of a compound film can react in a cycle, and mixes freely. It also assumes that H and a co-reactant's own species don't crowd the precursor's, though in DFT's layers they do. Many windows rest on that, so a note gives rev-vdW-DF2's value with shared crowding where it differs. Each cycle has its own list of steps, whose choice can change a carbon-bearing precursor's growth hundreds of times, and decide whether there is any. A full layer can jam, since a step's products need their whole size in it, which can give a false lack of growth. Growth can be very sensitive to those sizes: making one residue 7% smaller cut one cycle's a hundredfold, and giving fragments that differ only in H their own sizes, in place of one, moved some onsets by over 200 K, in several functionals alike. Growth counts as the film's where it's near its composition, the precursor doesn't go on depositing with its residues, and no one foreign solid stays favoured, with over one atom a nm² of its foreign elements on the face, through all the doses (in unlimited growth, the precursor's) of the last cycle, or of most of the last ones where they swing. One usually is after some dose, so a real film may be impure. Growth doesn't count as self-limited where a longer dose of the precursor, or of a co-reactant with Al or Zn, was found to raise the deposit steeply, to several layers. All four functionals put every checked deposition from a halide, a carbonyl or RuO4 too far uphill, by about half of its enthalpy's mean size, so a lack of growth, or etching, may be false even where they agree. This model missed our pass mark against published processes (70% of each outcome right, and temperatures within 50 K, better than guessing their median and 75% in order). So did an earlier version, whose cases guided its changes. It ran at its own doses, on flat faces, and is fitted to no case, but wasn't built blind to any. Growth counted, self-limited or not, at any temperature that the paper tried, unless one foreign solid stayed favoured. The figures are rev-vdW-DF2's. Its new cases are too few for a pass. Of 6 processes that grew the metal, it grew it in 3, but all of those are just old cases with one more dose. In 6 that grew an oxide or a nitride, it grew no metal, but nothing else either. For 7 precursors, its temperatures of decomposition were a mean 219 K from the published ones (42% of the absolute temperature; +162 K with its sign), or 120 K (23%; +40 K) if their carbon can become graphite, against 85 K for guessing their median. Many of the published ones are only upper bounds, and one is disputed. On the old cases, which are no test of the changes, it grew the metal in 19 of the 24 that did (RPBE in 4, and rev-vdW-DF2 in 2 if every adsorbate crowds every other), and wrongly in 3 of the 11 that didn't. It was off by 78 K (16%; +58 K) in 18 lowest reported temperatures of growth, against 47 K for guessing, and by 267 K (50%; +255 K) in 8 of decomposition, or 126 K (24%; +37 K) with graphite, against 86 K. Temperatures outside 50 to 650 °C count as those ends, and without graphite 9 of the 15 precursors didn't decompose below 650 °C. Most of the processes that grew the metal burn the ligands of Ru, Rh or Ir, and none confirms the model's growth from a chloride, or of a silicide or an aluminide. The model also missed our pass mark on published processes for Co, Cu, Ni, Pt, W and four nitrides, with no silicide or aluminide among them. They were listed beforehand, but the model was then changed after runs on closely related cycles, and a few weren't calculated. In rev-vdW-DF2 it grew the metal in 13 of 15 that did (7 if every adsorbate crowds every other, and 4 in RPBE), though two of those were only a Cu precursor's own decomposition. The count stayed at 13 until more of nitrogen's steps were added, which made it 14, but that came after these results had been seen, so the gain is no test. It grew the metal in just 2 of 12 more that had been set aside as poorer tests. It grew a conducting nitride in 2 of 10 that did, and only from 450 °C. Of 28 that gave an oxide, another nitride or nothing, it wrongly grew the conductor in 11 (4 with that crowding), and nothing in 14. With O₂ or O₃ as the only co-reactant, all 12 processes of Co, Cu, Ni and W really gave oxides, but it gave the metal in 7. It was off by a mean 122 K (23% of the absolute temperature; +89 K with its sign) in 11 lowest reported temperatures of growth, most of all on the nitrides, against 79 K for guessing their median. In 11 temperatures of decomposition, many only bounds and none on Cu or Ni, it was off by 264 K (51%; +264 K), or 135 K (26%; +84 K) with graphite, against 66 K. Those figures count as 650 °C the 2 that didn't grow below that, and the 7 that didn't decompose (1 with graphite)."], "members": [{"member": "η₂-CuAl(001)", "note": "As the precursor lands, a ligand already lets go of much of its hold on the metal, so its binding includes that, and its first barriers aren't those of the whole molecule. Whether a search finds such a form is partly chance, and can make similar precursors' binding differ by over 2 eV. The precursor's carbon has no sink in the model's main runs, so any that stays shuts the face, and limits the growth by assumption. A lack of deposition by the precursor alone, or a window's upper end, is therefore no sign that it's stable. In the other limit, if its carbon can also become graphite with no barrier, which may be too easy, the precursor alone still stops up to 650 °C in rev-vdW-DF2. Other residues, or fragments that don't reach bare C, can still shut the face, so that is no sign of stability either. Near or below the simulated amounts of F* and O*, DFT's layers rebuild the face or react, so their saturation is unsure, and a real face may go on reacting.", "rev-vdW-DF2": 0.0, "r²SCAN+rVV10": 0.0, "optB88-vdW": 0.0, "RPBE": 0.0}, {"member": "θ-CuAl₂(001)", "note": "As the precursor lands, a ligand already lets go of much of its hold on the metal, so its binding includes that, and its first barriers aren't those of the whole molecule. Whether a search finds such a form is partly chance, and can make similar precursors' binding differ by over 2 eV. The precursor's carbon has no sink in the model's main runs, so any that stays shuts the face, and limits the growth by assumption. A lack of deposition by the precursor alone, or a window's upper end, is therefore no sign that it's stable. In the other limit, if its carbon can also become graphite with no barrier, which may be too easy, the precursor alone still stops up to 650 °C in rev-vdW-DF2. Other residues, or fragments that don't reach bare C, can still shut the face, so that is no sign of stability either. Near or below the simulated amounts of F*, DFT's layers rebuild the face or react, so their saturation is unsure, and a real face may go on reacting.", "rev-vdW-DF2": 0.0, "r²SCAN+rVV10": 0.0, "optB88-vdW": 0.0, "RPBE": 0.0}, {"member": "θ-CuAl₂(101)", "note": "As the precursor lands, a ligand already lets go of much of its hold on the metal, so its binding includes that, and its first barriers aren't those of the whole molecule. Whether a search finds such a form is partly chance, and can make similar precursors' binding differ by over 2 eV. The precursor's carbon has no sink in the model's main runs, so any that stays shuts the face, and limits the growth by assumption. A lack of deposition by the precursor alone, or a window's upper end, is therefore no sign that it's stable. In the other limit, if its carbon can also become graphite with no barrier, which may be too easy, the precursor alone still stops up to 650 °C in rev-vdW-DF2. Other residues, or fragments that don't reach bare C, can still shut the face, so that is no sign of stability either. Near or below the simulated amounts of F* and O*, DFT's layers rebuild the face or react, so their saturation is unsure, and a real face may go on reacting.", "rev-vdW-DF2": 0.0, "r²SCAN+rVV10": 0.0, "optB88-vdW": 0.0, "RPBE": 0.0}], "agreement": {"margin": 25.0, "all methods but RPBE": {"on_each_member's_sign": {"agree": 0, "disagree": 0, "too_close_to_tell": 3}, "on_each_pair's_order": {"agree": 0, "disagree": 0, "too_close_to_tell": 3}}, "all methods": {"on_each_member's_sign": {"agree": 0, "disagree": 0, "too_close_to_tell": 3}, "on_each_pair's_order": {"agree": 0, "disagree": 0, "too_close_to_tell": 3}}, "r²SCAN+rVV10 against rev-vdW-DF2": {"on_each_member's_sign": {"agree": 0, "disagree": 0, "too_close_to_tell": 3}, "on_each_pair's_order": {"agree": 0, "disagree": 0, "too_close_to_tell": 3}, "mean_difference": 0.0, "mean_absolute_difference_as_percent_of_the_mean_size": null, "mean_absolute_difference_in_changes_between_members_as_percent_of_their_mean_size": null}, "optB88-vdW against rev-vdW-DF2": {"on_each_member's_sign": {"agree": 0, "disagree": 0, "too_close_to_tell": 3}, "on_each_pair's_order": {"agree": 0, "disagree": 0, "too_close_to_tell": 3}, "mean_difference": 0.0, "mean_absolute_difference_as_percent_of_the_mean_size": null, "mean_absolute_difference_in_changes_between_members_as_percent_of_their_mean_size": null}, "RPBE against rev-vdW-DF2": {"on_each_member's_sign": {"agree": 0, "disagree": 0, "too_close_to_tell": 3}, "on_each_pair's_order": {"agree": 0, "disagree": 0, "too_close_to_tell": 3}, "mean_difference": 0.0, "mean_absolute_difference_as_percent_of_the_mean_size": null, "mean_absolute_difference_in_changes_between_members_as_percent_of_their_mean_size": null}}}]}